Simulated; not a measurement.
{"series": "Adsorption of OHx on chlorinated monoclinic HfO₂(-111), with 2.3 terminal Cl and 6.9 bridging Cl per nm²", "what_changes": "the number of H", "about": "These values are gathered from the members' own records, and the series may have further members that aren't given here. A pair of members is compared in the methods that have both. The methods disagree on it if two put it in opposite orders, each by more than any stated margin, and it's otherwise too close to tell if one is within that margin. Signs are counted likewise. A percentage is null where the mean size is within the margin. Agreement between methods doesn't show that they're right.", "quantities": [{"quantity": "adsorption energy, in eV", "methods_and_checks": ["Plane-wave PAW DFT, with one adsorbate in a periodic slab's cell. A learned potential proposed the poses, r²SCAN+rVV10 relaxed the best, and the other functionals took its lowest structure, which they relaxed again on metals and left as it was elsewhere, so another form may be lower in them. Each value is for the lowest structure found in which the adsorbate stays whole, counted from the clean slab and the free adsorbate, and is negative for binding. A member that reacted in every start, or in effect in its lowest structure, is missing. Reactions weren't searched for and no barrier was calculated, so a member with no remark on a lower product may be only metastable too. Members can also differ in their cell, as each one's coverage shows, and unlike surfaces in their slab's thickness and in how fully they're ended."], "members": [{"member": "O", "note": "0.8 per nm²; O bonded to the surface's Hf at 2.01 Å, with 3 Hf–Cl bonds of the slab opened, reaching below the outermost atoms; its class is unchecked against measurements", "r²SCAN+rVV10": -4.39, "rev-vdW-DF2": -4.83, "RPBE-D3": -4.5, "HSE06-D3": -4.17, "ωB97M-V": -4.39}, {"member": "OH", "note": "0.8 per nm²; O bonded to the surface's Hf at 2.11 Å, hydrogen-bonded, with 4 Hf–Cl bonds of the slab opened, reaching below the outermost atoms; its class is unchecked against measurements", "r²SCAN+rVV10": -2.03, "rev-vdW-DF2": -2.23, "RPBE-D3": -1.8, "HSE06-D3": -1.85, "ωB97M-V": -1.9}, {"member": "H2O", "note": "0.8 per nm²; O bonded to the surface's Hf at 2.54 Å, hydrogen-bonded; its class is unchecked against measurements", "r²SCAN+rVV10": -0.39, "rev-vdW-DF2": -0.3, "RPBE-D3": -0.15, "HSE06-D3": -0.33, "ωB97M-V": -0.38}], "agreement": {"margin": 0.05, "all methods": {"on_each_member's_sign": {"agree": 3, "disagree": 0}, "on_each_pair's_order": {"agree": 3, "disagree": 0}}, "rev-vdW-DF2 against r²SCAN+rVV10": {"on_each_member's_sign": {"agree": 3, "disagree": 0}, "on_each_pair's_order": {"agree": 3, "disagree": 0}, "mean_difference": -0.183, "mean_absolute_difference_as_percent_of_the_mean_size": 10.7, "mean_absolute_difference_in_changes_between_members_as_percent_of_their_mean_size": 13.3}, "RPBE-D3 against r²SCAN+rVV10": {"on_each_member's_sign": {"agree": 3, "disagree": 0}, "on_each_pair's_order": {"agree": 3, "disagree": 0}, "mean_difference": 0.12, "mean_absolute_difference_as_percent_of_the_mean_size": 8.5, "mean_absolute_difference_in_changes_between_members_as_percent_of_their_mean_size": 8.8}, "HSE06-D3 against r²SCAN+rVV10": {"on_each_member's_sign": {"agree": 3, "disagree": 0}, "on_each_pair's_order": {"agree": 3, "disagree": 0}, "mean_difference": 0.153, "mean_absolute_difference_as_percent_of_the_mean_size": 6.8, "mean_absolute_difference_in_changes_between_members_as_percent_of_their_mean_size": 4.0}, "ωB97M-V against r²SCAN+rVV10": {"on_each_member's_sign": {"agree": 3, "disagree": 0}, "on_each_pair's_order": {"agree": 3, "disagree": 0}, "mean_difference": 0.0467, "mean_absolute_difference_as_percent_of_the_mean_size": 2.1, "mean_absolute_difference_in_changes_between_members_as_percent_of_their_mean_size": 3.2}}}]}